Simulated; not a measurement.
{"material": "a (001) superlattice of perovskite BaTiO₃ and BaSnO₃, with 1 and 1 planes of cations in turn, stress-free", "wanted": "its energy against competing phases", "series": ["a (001) superlattice of perovskite BaTiO₃ and another oxide, with 1 and 1 planes of cations in turn, stress-free: that oxide changes", "a (hkl) superlattice of perovskite BaTiO₃ and BaSnO₃, with 1 and 1 planes of cations in turn, stress-free: the layers' plane changes", "a (001) superlattice of perovskite BaTiO₃ and BaSnO₃, stress-free: the number of planes of each changes"], "method": "Plane-wave PAW DFT in VASP 6.6.1 (a patched build, r10), at 0 K and without spin, in a neutral periodic cell, Ba₈Ti₄Sn₄O₂₄. It has a cutoff of 600 eV, mostly the GW potentials, a correction for Pulay stress, and 8 k-points, moved a quarter of a step off Γ. The learned potential PET-MAD searched for distortions from 34 shaken starts, and PBEsol relaxed its lowest 3 minima and went on from the lowest. Each functional relaxed the atoms and the lattice itself, and went on downhill wherever a vibration at Γ was unstable, alone or with a strain, whose stiffness was taken from the learned potential. So only distortions with this cell's period were tried. Each other phase has its own search and relaxations, in a cell and on a k-mesh of its own. HSE06's energies are for the r²SCAN+rVV10 structures, as PBEsol's on a fine k-mesh plus the hybrid's change from it on a coarse one.", "definitions": "A formula unit is that of the undoped host, BaTiO₃, with its share of any added or missing atoms. Energies have no zero-point or thermal part, and no surfaces. A cell's framework is the bonds of the cations on Ti's sites, up to 1.3 times each one's mean length. The cell counts as its phase while it keeps most of the ideal framework's bonds, gains few others, and keeps roughly its shape, so it may be tilted, distorted, or rebuilt around a dopant. Coordinations are Hoppe's effective ones. Other compounds of these elements, which weren't tried, may lie lower.", "known_errors": ["These energies have no check against measurements for such oxides.", "No superlattice has a check against measurements.", "In four cases, finer k-meshes moved these energies by up to 1.5 meV per formula unit (6% of that difference), and HSE06's by up to 4 meV (1% of that one).", "The learned potential slightly favours polar forms. Of the first 135 cells that were searched again from another seed, two ended lower, by 1 and 4 meV per formula unit. "], "a_formula_unit_could_split_into": {"perovskite BaTiO₃": 0.5, "perovskite BaSnO₃": 0.5}, "its energy over the compounds into which it could split, in meV per formula unit": {"r²SCAN+rVV10": -1.3, "PBEsol": 1.1, "LDA": 7.2, "HSE06": -4.8, "methods_agree_on_the_sign": "no"}, "each_phase_in_r²SCAN+rVV10": {"perovskite": {"space_group": "Amm2", "a_b_c_A": [4.092, 4.092, 4.027], "volume_per_formula_unit_A3": 67.43, "mean_bond_A_and_coordination": {"Ba": [2.875, 11.9], "Ti": [1.931, 4.8], "Sn": [2.057, 6.0]}, "framework's_bonds": {"ideal": 48, "lost": 0, "new": 0}, "largest_shift_from_an_ideal_site_A": 0.2, "HSE06_gap_eV": 3.9}, "perovskite BaTiO₃": {"space_group": "R3m", "a_b_c_A": [4.005, 4.005, 4.007], "volume_per_formula_unit_A3": 64.27, "mean_bond_A_and_coordination": {"Ba": [2.829, 11.9], "Ti": [1.952, 5.1]}, "framework's_bonds": {"ideal": 24, "lost": 0, "new": 0}, "largest_shift_from_an_ideal_site_A": 0.19, "HSE06_gap_eV": 3.87}, "perovskite BaSnO₃": {"space_group": "Pm-3m", "a_b_c_A": [4.121, 4.121, 4.121], "volume_per_formula_unit_A3": 69.98, "mean_bond_A_and_coordination": {"Ba": [2.914, 12.0], "Sn": [2.06, 6.0]}, "framework's_bonds": {"ideal": 24, "lost": 0, "new": 0}, "largest_shift_from_an_ideal_site_A": 0.0, "HSE06_gap_eV": 2.63}}, "run_times": ["a search with the learned potential PET-MAD, 3 runs (20 to 40 atoms): 73 to 123 s each on 16 vCPUs (AMD EPYC, Intel Xeon).", "PBEsol relaxation in VASP, 4 runs (40 atoms): 201 to 498 s each on 32 vCPUs (AMD EPYC, Intel Xeon).", "PBEsol forces on displaced atoms in VASP, 2 runs (40 atoms): 1,803 to 2,010 s each on 32 vCPUs (AMD EPYC, Intel Xeon).", "r²SCAN+rVV10 relaxation in VASP (40 atoms): 1,819 s on 32 vCPUs (AMD EPYC).", "PBEsol permittivity and Born charges by perturbation theory in VASP, 2 runs (40 atoms): 3,058 to 3,757 s each on 32 vCPUs (AMD EPYC, Intel Xeon).", "r²SCAN+rVV10 forces on displaced atoms in VASP, 4 runs (40 atoms): 926 to 1,716 s each on 32 vCPUs (AMD EPYC, Intel Xeon).", "r²SCAN+rVV10 relaxation under constant forces in VASP (40 atoms): 916 s on 32 vCPUs (AMD EPYC).", "r²SCAN+rVV10 levels on a fine mesh in VASP (40 atoms): 1,253 s on 32 vCPUs (AMD EPYC).", "PBEsol relaxation under constant forces in VASP (40 atoms): 275 s on 32 vCPUs (AMD EPYC).", "PBEsol levels on a fine mesh in VASP, 2 runs (40 atoms): 444 to 710 s each on 32 vCPUs (AMD EPYC, Intel Xeon).", "LDA relaxation in VASP (40 atoms): 322 s on 32 vCPUs (Intel Xeon).", "LDA forces on displaced atoms in VASP (40 atoms): 1,284 s on 32 vCPUs (AMD EPYC).", "LDA permittivity and Born charges by perturbation theory in VASP (40 atoms): 2,893 s on 32 vCPUs (Intel Xeon).", "LDA relaxation under constant forces in VASP (40 atoms): 236 s on 32 vCPUs (Intel Xeon).", "LDA levels on a fine mesh in VASP (40 atoms): 490 s on 32 vCPUs (Intel Xeon).", "HSE06 single point in VASP, 3 runs (20 to 40 atoms): 410 to 1,586 s each on 32 vCPUs (AMD EPYC, Intel Xeon).", "dielectric-dependent hybrid single point in VASP (40 atoms): 1,050 s on 32 vCPUs (Intel Xeon).", "PBEsol relaxation in VASP, 7 runs (20 atoms): 140 to 409 s each on 16 vCPUs (AMD EPYC, Intel Xeon).", "PBEsol forces on displaced atoms in VASP, 4 runs (20 atoms): 578 to 845 s each on 16 vCPUs (AMD EPYC).", "r²SCAN+rVV10 relaxation in VASP, 2 runs (20 atoms): 628 to 1,662 s each on 16 vCPUs (AMD EPYC).", "PBEsol permittivity and Born charges by perturbation theory in VASP, 2 runs (20 atoms): 1,086 to 1,120 s each on 16 vCPUs (AMD EPYC, Intel Xeon).", "r²SCAN+rVV10 forces on displaced atoms in VASP, 4 runs (20 atoms): 716 to 1,218 s each on 16 vCPUs (AMD EPYC).", "LDA relaxation in VASP, 2 runs (20 atoms): 174 to 349 s each on 16 vCPUs (AMD EPYC, Intel Xeon).", "LDA forces on displaced atoms in VASP, 2 runs (20 atoms): 438 to 547 s each on 16 vCPUs (AMD EPYC).", "PBEsol levels on a fine mesh in VASP, 2 runs (20 atoms): 127 to 291 s each on 16 vCPUs (AMD EPYC, Intel Xeon)."]}